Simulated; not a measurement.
{"material": "amorphous Si₉₅Ti₅ oxynitride with 30% N", "family": "silicate, aluminate and oxynitride glasses", "design": {"Al": 0, "Mg": 0, "Sr": 0, "La": 0, "Y": 0, "Sc": 0, "Ta": 0, "Ti": 5, "nitrogen": 30}, "nominal_atomic_percent": {"Si": 34.68, "Ti": 1.82, "O": 44.44, "N": 19.05}, "method": "One small cell of this glass, which a learned potential quenched from the melt. r²SCAN in the DFT code relaxed the atoms without spin, in a cell whose volume the potential had set, and HSE06 was run on the result. A gap lies between a cell's highest filled and lowest empty levels at Γ, so tail and defect states count. The formation energy is from the elements' crystals and O₂ and N₂ molecules, with no correction. The quench is many orders of magnitude faster than any real melt's, and the glass has no hydrogen or pores, so a deposited film may be denser or lighter. This composition may crystallise, unmix or lose nitrogen when it is really melted.", "check_against_measurements": "None of these values has been checked against measurements.", "atoms_in_the_cell": {"N": 14, "O": 35, "Si": 27, "Ti": 1}, "shows_crystalline_order": false, "formation_energy_ev_per_atom": -2.305, "r2scan_gap_ev": 2.584, "hse06_gap_ev": 3.723, "relaxation": {"converged": true, "steps": 6, "energy_change_ev": -0.111, "largest_force_left_ev_per_angstrom": 0.053}, "structure_from_the_learned_potential": {"cubic_cell_side_angstrom": 10.037, "positions_angstrom": {"N": [[4.264, 2.575, 8.548], [6.957, 3.698, 9.278], [8.766, 1.163, 9.602], [5.509, 6.892, 1.884], [1.41, 0.878, 9.091], [7.102, 3.149, 4.123], [7.859, 6.395, 0.114], [8.161, 6.303, 7.708], [9.549, 4.249, 8.992], [0.708, 5.876, 6.861], [7.612, 5.171, 2.561], [8.705, 9.279, 4.553], [9.761, 8.482, 9.029], [5.942, 1.161, 9.955]], "O": [[0.688, 7.952, 3.248], [7.931, 1.125, 2.271], [5.166, 9.453, 1.781], [8.2, 7.73, 2.473], [1.995, 3.849, 7.997], [1.235, 0.061, 4.626], [0.307, 5.416, 1.835], [4.673, 4.904, 0.045], [6.918, 8.525, 8.81], [3.274, 0.99, 0.905], [1.984, 8.652, 0.438], [2.955, 5.87, 1.716], [4.756, 9.771, 7.848], [5.363, 1.91, 2.404], [5.223, 7.297, 7.001], [5.837, 5.476, 4.98], [9.243, 1.815, 5.17], [9.828, 0.201, 6.986], [8.59, 4.331, 6.069], [5.971, 8.298, 4.072], [1.381, 6.092, 9.611], [9.705, 3.933, 3.82], [6.709, 1.577, 7.685], [8.976, 6.672, 4.908], [2.041, 3.672, 0.61], [2.305, 7.691, 7.979], [6.414, 0.713, 4.431], [0.55, 0.692, 1.558], [9.225, 3.089, 1.437], [3.355, 8.517, 3.333], [5.001, 4.462, 2.735], [3.365, 5.828, 6.169], [2.013, 7.871, 5.462], [5.343, 4.774, 7.469], [6.892, 9.117, 6.388]], "Si": [[4.93, 0.891, 1.222], [1.895, 8.663, 4.088], [9.89, 0.22, 8.607], [6.746, 1.733, 3.247], [2.134, 6.791, 6.606], [9.8, 0.313, 5.353], [7.306, 1.981, 9.194], [1.31, 7.787, 9.26], [6.999, 9.325, 4.82], [0.788, 4.876, 8.258], [9.165, 1.484, 1.241], [8.231, 7.55, 8.912], [9.175, 4.416, 2.372], [9.092, 5.874, 6.332], [8.103, 5.018, 9.05], [1.666, 5.193, 1.018], [1.82, 0.242, 0.592], [8.662, 3.269, 4.871], [5.285, 3.985, 8.868], [4.924, 8.259, 2.815], [9.181, 7.845, 3.767], [5.909, 8.631, 7.537], [5.252, 1.186, 8.382], [4.985, 5.839, 6.336], [6.352, 4.621, 3.651], [7.275, 6.619, 1.701], [4.544, 5.504, 1.565]], "Ti": [[2.449, 2.57, 9.199]]}}, "structure_relaxed_by_dft": {"cubic_cell_side_angstrom": 10.037, "positions_angstrom": {"N": [[4.246, 2.565, 8.591], [6.945, 3.693, 9.279], [8.771, 1.177, 9.591], [5.506, 6.89, 1.906], [1.416, 0.876, 9.063], [7.126, 3.154, 4.105], [7.873, 6.382, 0.112], [8.152, 6.291, 7.7], [9.543, 4.198, 8.96], [0.697, 5.899, 6.873], [7.61, 5.178, 2.576], [8.698, 9.276, 4.557], [9.768, 8.475, 9.0], [5.938, 1.136, 9.952]], "O": [[0.685, 7.969, 3.228], [7.96, 1.098, 2.278], [5.182, 9.469, 1.841], [8.189, 7.741, 2.463], [2.006, 3.883, 7.94], [1.236, 0.067, 4.61], [0.296, 5.393, 1.836], [4.685, 4.892, 0.09], [6.938, 8.529, 8.812], [3.285, 0.967, 0.919], [1.999, 8.654, 0.42], [2.936, 5.85, 1.739], [4.752, 9.765, 7.85], [5.406, 1.945, 2.373], [5.265, 7.295, 7.013], [5.864, 5.471, 5.018], [9.256, 1.819, 5.159], [9.813, 0.207, 6.973], [8.591, 4.327, 6.085], [5.962, 8.281, 4.111], [1.354, 6.101, 9.618], [9.722, 3.949, 3.841], [6.686, 1.584, 7.688], [8.997, 6.67, 4.887], [2.039, 3.688, 0.553], [2.33, 7.679, 7.977], [6.403, 0.71, 4.402], [0.568, 0.686, 1.542], [9.224, 3.08, 1.46], [3.347, 8.494, 3.365], [4.985, 4.476, 2.78], [3.381, 5.866, 6.134], [1.936, 7.877, 5.473], [5.294, 4.77, 7.506], [6.891, 9.168, 6.398]], "Si": [[4.941, 0.891, 1.24], [1.881, 8.659, 4.095], [9.894, 0.222, 8.592], [6.765, 1.736, 3.233], [2.13, 6.791, 6.597], [9.801, 0.315, 5.338], [7.299, 1.978, 9.187], [1.32, 7.784, 9.245], [6.99, 9.332, 4.826], [0.766, 4.872, 8.24], [9.179, 1.48, 1.238], [8.237, 7.536, 8.901], [9.17, 4.399, 2.397], [9.087, 5.877, 6.315], [8.105, 5.0, 9.027], [1.652, 5.19, 1.006], [1.837, 0.25, 0.561], [8.67, 3.275, 4.873], [5.271, 3.98, 8.901], [4.926, 8.255, 2.845], [9.179, 7.854, 3.753], [5.923, 8.645, 7.547], [5.241, 1.176, 8.387], [4.993, 5.841, 6.359], [6.352, 4.626, 3.672], [7.279, 6.611, 1.698], [4.53, 5.499, 1.596]], "Ti": [[2.417, 2.602, 9.123]]}}, "run_times": ["a learned potential's quench at 7 K/ps in LAMMPS, 4 melts to a run, 4 runs (397 to 400 atoms): 4,833 to 4,891 s each on 4 vCPUs (AMD EPYC).", "a learned potential's quench of 6 small cells in LAMMPS (82 atoms): 257 s on 4 vCPUs (AMD EPYC).", "r²SCAN relaxation, 6 runs (77 to 82 atoms): 31 to 56 s each on 16 vCPUs (AMD EPYC).", "r²SCAN single point, 6 runs (77 to 82 atoms): 6 to 12 s each on 16 vCPUs (AMD EPYC, Intel Xeon).", "HSE06 single point, 6 runs (77 to 82 atoms): 12 to 31 s each on 16 vCPUs (AMD EPYC, Intel Xeon)."]}